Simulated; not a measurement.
{"formula": "Sc2MnSi", "space_group": "Amm2", "property": "Bader charges", "method": {"name": "r²SCAN, with Bader's analysis of the density", "program": "our DFT code", "known_error": "In our tests on over 100 crystals, our DFT code's and VASP's mean charges of an element differed by 0.01 e in the median, and by about 0.3 e at most, in perchlorates, where our DFT code's match a calculation with all the electrons."}, "notes": ["Sites are numbered by element in the order of the structure's list, and are given only where an element's atoms differ by 0.05 e or more.", "A Bader charge is not an oxidation state: in a salt it's usually smaller, and in an alloy it also counts how the atoms share the space.", "Our own script averages the atoms' charges, and gives any maximum of the density on a bond between two like atoms of a non-metal or metalloid to those atoms.", "Electrons between the atoms, as in an electride, count as an atom's unless the density has a maximum there.", "The remaining notes are on the crystal's structure and ground state.", "r²SCAN can give a metal moments that are too large, or that the real one lacks, and can choose the wrong order."], "caution": "The crystal's structure or ground state is in some doubt; see the notes after the results.", "values": {"mean_charges_e": {"Sc": 1.41, "Mn": -1.03, "Si": -1.8}, "charges_of_unlike_sites_e": {"Sc1": 1.45, "Sc2": 1.38}, "mean_basin_volumes_Å3": {"Sc": 12.6, "Mn": 23.6, "Si": 26.6}}, "structure": {"cell": {"a": 4.128, "b": 3.477, "c": 10.485}, "sites": [["Sc", "2a", 0, 0, 0], ["Sc", "2b", 0.5, 0, 0.2982], ["Mn", "2a", 0, 0, 0.7159], ["Si", "2b", 0.5, 0, 0.5795]], "relaxed_in": "r²SCAN", "starting_structure": "a guess, made by putting other elements into a known structure and scaling its cell"}, "ground_state": {"method": "r²SCAN", "program": "our DFT code", "energy_above_hull_meV_per_atom": 96, "magnetic_order": "ferromagnetic"}, "notes_on_the_results": {"notes": ["The remaining notes are on the crystal's structure and ground state.", "The crystal's relaxation moved far from the starting structure."]}, "run_times": {"this_property": ["Our DFT code, r²SCAN single point with Bader charges (4 atoms, 3,000 k-points, spin-polarised): 46 s on 16 vCPUs (AMD EPYC)."]}}